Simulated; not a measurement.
{"material": "amorphous Si₁₈Ge₉S₇₃", "family": "chalcogenide glasses", "design": {"Ge": 9, "As": 0, "Sb": 0, "Si": 18, "Ga": 0, "chalcogens": {"S": 100}}, "nominal_atomic_percent": {"Si": 18, "Ge": 9, "S": 73.0}, "method": "One small cell of this glass, which a learned potential quenched from the melt. r²SCAN-D3 in the DFT code relaxed the atoms without spin, in a cell whose volume the potential had set, and HSE06 was run on the result. A gap lies between a cell's highest filled and lowest empty levels at Γ. The gap without tail states leaves about four orbitals per hundred atoms out of each band. The formation energy is from the elements' crystals, with no correction. The quench is many orders of magnitude faster than any real melt's, and the glass has no hydrogen or pores, so a deposited film may be denser or lighter. This composition may crystallise or unmix when it is really melted. In tests r²SCAN-D3 lowered the potential's resting cells by 20 to 75 meV/atom, so the potential's structures are approximate.", "check_against_measurements": "None of these values has been checked against measurements.", "atoms_in_the_cell": {"Ge": 7, "S": 57, "Si": 14}, "shows_crystalline_order": false, "formation_energy_ev_per_atom": -0.423, "r2scan_gap_ev": 2.244, "r2scan_gap_without_tail_states_ev": 2.804, "hse06_gap_ev": 3.025, "hse06_gap_without_tail_states_ev": 3.604, "relaxation": {"converged": true, "steps": 19, "energy_change_ev": -1.8, "largest_force_left_ev_per_angstrom": 0.044}, "structure_from_the_learned_potential": {"cubic_cell_side_angstrom": 13.505, "positions_angstrom": {"Ge": [[0.043, 5.292, 6.303], [12.56, 2.262, 5.498], [3.674, 9.545, 0.769], [11.818, 10.198, 0.449], [7.341, 2.538, 13.5], [5.759, 7.17, 2.678], [10.107, 0.792, 0.373]], "S": [[10.569, 2.392, 12.369], [9.993, 9.03, 13.336], [1.103, 10.407, 6.323], [7.584, 0.126, 7.743], [7.939, 7.168, 2.184], [8.661, 2.795, 11.686], [9.407, 9.39, 4.69], [5.12, 11.164, 1.304], [4.259, 7.392, 1.048], [8.757, 3.432, 7.244], [2.833, 7.946, 8.158], [6.325, 4.507, 0.513], [10.833, 2.596, 4.129], [2.786, 0.257, 1.051], [2.089, 11.331, 9.655], [3.692, 4.846, 6.984], [10.806, 5.086, 9.433], [3.239, 9.505, 12.067], [3.628, 12.622, 4.252], [2.686, 0.981, 4.327], [5.581, 1.933, 2.831], [3.307, 5.311, 10.35], [2.016, 10.415, 2.01], [12.438, 11.845, 12.55], [11.949, 0.419, 1.582], [8.172, 11.641, 7.826], [8.279, 10.643, 1.972], [3.116, 1.814, 11.022], [9.534, 12.907, 4.057], [11.332, 5.479, 6.035], [5.597, 12.935, 10.206], [12.887, 0.14, 4.9], [5.982, 3.049, 10.185], [11.301, 11.401, 6.95], [13.478, 8.695, 0.247], [11.908, 10.686, 2.656], [5.906, 8.903, 4.073], [2.291, 11.304, 11.708], [0.466, 5.262, 8.493], [12.758, 7.764, 12.069], [0.98, 7.084, 5.372], [5.839, 0.916, 13.12], [12.004, 2.373, 7.66], [10.61, 13.466, 9.838], [3.384, 2.932, 7.744], [3.018, 3.589, 1.775], [10.802, 7.331, 12.509], [7.932, 5.266, 7.78], [8.854, 5.791, 9.523], [0.833, 3.549, 5.164], [5.261, 5.291, 3.775], [0.129, 11.984, 9.343], [8.58, 1.755, 1.666], [12.892, 8.573, 8.358], [10.309, 10.284, 10.247], [5.603, 0.038, 8.23], [9.172, 12.474, 12.917]], "Si": [[3.905, 3.348, 9.785], [3.38, 12.049, 2.182], [5.114, 3.905, 2.16], [10.762, 4.079, 7.542], [5.2, 1.318, 11.151], [10.639, 12.038, 11.425], [9.898, 10.943, 3.304], [7.878, 9.004, 3.261], [10.138, 11.722, 8.706], [13.084, 10.618, 7.784], [1.063, 8.407, 7.036], [2.505, 5.87, 8.454], [3.498, 1.655, 2.481], [11.267, 0.572, 3.608]]}}, "structure_relaxed_by_dft": {"cubic_cell_side_angstrom": 13.505, "positions_angstrom": {"Ge": [[13.479, 5.533, 6.358], [12.337, 2.545, 5.324], [3.326, 9.249, 0.835], [11.628, 9.883, 0.328], [7.212, 2.486, 0.004], [5.579, 7.175, 2.79], [10.118, 0.956, 0.248]], "S": [[10.433, 2.762, 12.487], [9.69, 9.069, 13.0], [1.669, 10.415, 6.574], [7.763, 0.67, 7.951], [7.569, 7.463, 1.848], [8.53, 2.886, 11.705], [9.236, 9.486, 4.501], [4.895, 10.809, 1.037], [3.773, 7.158, 1.468], [8.42, 4.145, 6.67], [3.133, 7.682, 8.241], [6.087, 4.335, 0.624], [10.658, 2.761, 3.882], [2.81, 0.122, 1.35], [2.744, 11.303, 9.765], [3.615, 4.556, 7.007], [10.36, 5.125, 9.394], [2.711, 9.046, 12.216], [4.228, 12.294, 4.157], [3.017, 0.405, 4.691], [5.685, 1.833, 3.14], [3.224, 4.97, 10.424], [1.859, 10.29, 2.179], [12.523, 11.337, 12.374], [12.007, 0.634, 1.354], [9.117, 12.835, 7.156], [7.974, 10.923, 1.917], [3.129, 1.331, 10.875], [9.665, 13.033, 3.926], [11.3, 5.839, 6.057], [6.095, 12.744, 10.349], [13.017, 0.549, 4.606], [5.926, 2.798, 10.094], [11.949, 11.631, 7.05], [12.969, 8.089, 0.435], [11.703, 10.733, 2.387], [5.773, 8.911, 4.178], [3.065, 11.105, 11.712], [0.454, 5.299, 8.525], [12.197, 7.244, 12.212], [0.945, 7.318, 5.484], [5.747, 0.846, 13.16], [11.561, 2.57, 7.436], [11.317, 0.122, 9.996], [3.138, 2.684, 7.787], [2.963, 3.358, 2.297], [10.259, 7.07, 12.796], [7.925, 6.001, 7.511], [8.314, 5.611, 9.458], [0.631, 3.816, 5.108], [5.446, 5.255, 3.918], [0.837, 12.151, 9.463], [8.466, 1.584, 1.599], [13.302, 8.744, 8.669], [9.976, 10.666, 9.951], [6.044, 13.149, 8.316], [9.264, 12.665, 12.712]], "Si": [[3.817, 3.014, 9.78], [3.395, 11.781, 2.225], [5.082, 3.748, 2.432], [10.443, 4.377, 7.357], [5.254, 1.049, 11.113], [10.792, 12.053, 11.356], [9.725, 11.056, 3.112], [7.631, 9.191, 3.124], [10.572, 12.202, 8.595], [0.121, 10.752, 8.021], [1.369, 8.421, 7.263], [2.562, 5.647, 8.506], [3.594, 1.409, 2.875], [11.302, 0.781, 3.361]]}}, "run_times": ["a learned potential's quench at 0.5 K/ps in LAMMPS, 4 melts to a run, 4 runs (400 atoms): 3,955 to 4,155 s each on 4 vCPUs (AMD EPYC, Intel Xeon).", "a learned potential's quench of 6 small cells in LAMMPS (78 atoms): 178 s on 4 vCPUs (AMD EPYC).", "r²SCAN-D3 relaxation, 6 runs (78 to 81 atoms): 61 to 177 s each on 16 vCPUs (AMD EPYC, Intel Xeon).", "r²SCAN-D3 single point, 6 runs (78 to 81 atoms): 6 to 22 s each on 16 vCPUs (AMD EPYC, Intel Xeon).", "HSE06 single point, 6 runs (78 to 81 atoms): 16 to 34 s each on 16 vCPUs (AMD EPYC, Intel Xeon)."]}